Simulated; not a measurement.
{"reaction": "PtF6 + AlI3 → PtF5I + AlFI2", "what": "Exchange of ligands in the gas: F on Pt changes places with I on the Al of AlI3.", "about": "One reaction of two uncharged molecules in the gas. The first is a precursor for atomic layer or chemical vapour deposition, a fragment of one or the product of its earlier exchanges, and the other a co-reactant, etchant, by-product or radical that it may meet. Such reactions run where doses overlap, and are only analogues of those on a surface. The reaction was listed by rule, so the same pair may react faster in another way, and its molecules may never have been made. Each is taken as a monomer, though some, such as BH3 and many of Al's, dimerise. Formulas show which atoms are joined, and no multiple bonds.", "method": {"program": "PySCF 2.15.1, in Gaussian basis sets with density fitting. Elements beyond Kr have scalar-relativistic core potentials, and lighter ones no relativity.", "search": "The learned potential OrbMol-v2 searched each molecule's shapes, conformers and spins. It sought the path from random guesses with the bonds half made, and by drawing the free molecules together, and followed each saddle down on both sides. Isomers of one complex are taken to interconvert freely.", "structures": "The lowest few forms of each molecule and the lowest path's saddles were relaxed in ωB97X-D3(BJ), in def2-TZVP with def2-SVP on C and H. So were that path's intermediates, and the reactants' complex and the deepest one where the potential binds them by over 34 kJ/mol, in one whole spin. That functional also gave the harmonic vibrations (by finite differences), the dipoles, the Mayer bond orders and the Hirshfeld charges, whose free atoms are spherical, spin-restricted Hartree–Fock ones.", "energies": "Single points on those structures in def2-TZVPD, with no counterpoise correction. ωB97M-V is the main method, and each molecule has the spin that is lowest in it. Open shells are unrestricted, and so is a singlet saddle, pair's complex or molecule with a partly filled d shell, where ωB97X-D3(BJ) finds that lower. Those states were tested for stability only in that functional, from which the others start. The d⁰ molecules of Cr, Ru and Os were tested too, unless a doubt says otherwise, but are taken as open shells only where all four functionals prefer that by 8 kJ/mol or more, since exact exchange favours it. Other singlet molecules are restricted and untested. r²SCAN has no exact exchange, and usually puts barriers too low. Spin–orbit coupling is left out, but for the levels of free O, OH and halogen atoms, which are from separate first-order PBE0 runs in our DFT code.", "CCSD(T)": "On restricted Hartree–Fock orbitals with a frozen core, in def2-TZVPP, plus MP2's change on going to def2-QZVPP. It isn't extrapolated to a complete basis. Transition metals' outer s and p shells, and the d shells of Ga to Br and In to I, are correlated in these valence bases with no counterpoise correction, which overbinds their saddles and complexes (by up to 26 kJ/mol, or 39%, in a few tests in MP2).", "thermal_terms": "Ideal gases at 1 bar, of rigid rotors with unscaled harmonic vibrations, each in one conformer. The entropy of modes under about 100 cm⁻¹ is damped by Grimme's formula. All the methods share these terms."}, "known_errors": ["Against measurements on small molecules, ωB97M-V missed three of our five marks. Its reaction enthalpies are off by 7 kJ/mol on average (8%) in 27 cases with no transition metal, which passed, and by 20 (24%) in 14 with one, which missed. Its 16 rates of abstraction are off threefold on average, which passed. Its 12 other rates are off twentyfold, and their changes between like cases by 106%, which missed. The worst are its only two of transition metals: Ti(NMe2)4 with NH3 is ten million times too slow, for no known reason, and Fe(CO)4 with H2, which changes spin, 20,000 times too fast. Its 20 activation energies are off by 7 kJ/mol (42%), which missed. In that order CCSD(T), which lacks that Ti case, is off by 6%, 16%, elevenfold, eightfold and 21%. Four more cases have no calculated rate. Nearly all the rates are of silanes and germanes, and none is of Mo, W, Ru, Rh or Ir, nor of an exchange between centres, a silylation, an addition to an oxo or a transfer of O.", "In 47 random cases with a rate, most of them small, a separate search from other random starts gave one over ten times higher in 1 (2%), by 300,000 times, and over ten times lower in 2.", "DFT refines only the potential's lowest saddle for a stage, unless that fails. "], "molecules": {"PtF6": {"spin": "triplet", "other_spins_over_it_kJ_mol": {"singlet, as one determinant that mixes spins (⟨S²⟩ is 1.00 in ωB97M-V), so the pure spin's gap can be twice this": {"ωB97M-V": 18.5, "PW6B95-D3(BJ)": 15.6, "PBE0-D3(BJ)": 16.4, "r²SCAN-D4": 15.9}}, "reacting_bonds": ["Pt–F 1.82 Å, order 0.93"], "charges_e": ["Pt +1.05"], "dipole_D": 0.0, "symmetry_number": 24}, "AlI3": {"spin": "singlet", "reacting_bonds": ["Al–I 2.43 Å, order 1.29"], "charges_e": ["Al +0.35"], "dipole_D": 0.01, "symmetry_number": 6}, "PtF5I": {"spin": "triplet", "other_spins_over_it_kJ_mol": {"singlet, as one determinant that mixes spins (⟨S²⟩ is 1.01 in ωB97M-V), so the pure spin's gap can be twice this": {"ωB97M-V": 0.8, "PW6B95-D3(BJ)": 1.6, "PBE0-D3(BJ)": 1.9, "r²SCAN-D4": 5.8}}, "reacting_bonds": ["Pt–I 2.60 Å, order 0.60"], "charges_e": ["Pt +0.81"], "dipole_D": 7.63, "symmetry_number": 4}, "AlFI2": {"spin": "singlet", "reacting_bonds": ["Al–F 1.64 Å, order 1.14"], "charges_e": ["Al +0.50"], "dipole_D": 0.93, "symmetry_number": 2}}, "reaction_enthalpy_at_298_K_kJ_mol": {"ωB97M-V": -254.4, "PW6B95-D3(BJ)": -227.1, "PBE0-D3(BJ)": -210.2, "r²SCAN-D4": -184.8, "CCSD(T)": -247.8, "range": "69.6 kJ/mol, 31% of their mean size", "signs": "agree"}, "of_which_zero_point_kJ_mol": -2.4, "reaction_entropy_at_298_K_J_mol_K": 34.4, "ωB97M-V_reaction_free_energy_at_1_bar_kJ_mol": {"100 °C": -267.2, "200 °C": -270.7, "300 °C": -274.2, "400 °C": -277.7}, "paths": [{"whole_spin": "triplet", "tries": 240, "path": "The lowest found, which DFT didn't confirm whole, so it has no rate. A lower one may exist.", "stages": [{"no_saddle_in_DFT": "The potential has one between the reactants' complex and the products' complex. DFT converged one from it, but its descents didn't reach those minima.", "electronic_energy_of_the_potentials_saddle_over_the_free_reactants_kJ_mol": {"ωB97M-V": -230.4, "PW6B95-D3(BJ)": -233.6, "PBE0-D3(BJ)": -203.6, "r²SCAN-D4": -172.4, "range": "61.2 kJ/mol, 29% of their mean size", "signs": "agree"}}]}], "doubts": ["An open 5d shell has strong spin–orbit coupling, which is left out, and can move these energies by tens of kJ/mol."], "run_times": ["search over shapes, conformers and spins, with the learned potential OrbMol-v2, 4 runs (4 to 7 atoms): 13 to 31 s each on 4 vCPUs (AMD EPYC, Intel Xeon).", "ωB97X-D3(BJ) relaxations and vibrations, and single points in four functionals, in PySCF, 2 runs (7 atoms): 4,288 to 4,790 s each on 16 vCPUs (AMD EPYC).", "ωB97X-D3(BJ) relaxations and vibrations, and single points in four functionals, in PySCF, 2 runs (4 atoms): 112 to 127 s each on 8 vCPUs (AMD EPYC).", "search for a reaction's path, with the learned potential OrbMol-v2, 2 runs (11 atoms): 259 to 409 s each on 16 vCPUs (AMD EPYC).", "ωB97X-D3(BJ) saddle search and vibrations, and single points in four functionals, in PySCF (11 atoms): 29,980 s on 16 vCPUs (AMD EPYC).", "ωB97X-D3(BJ) relaxation of a complex, in PySCF, 2 runs (11 atoms): 1,936 to 3,220 s each on 16 vCPUs (AMD EPYC).", "CCSD(T) in a triple-zeta basis, and MP2 in that and a quadruple-zeta one, in PySCF (7 atoms): 3,444 s on 16 vCPUs (AMD EPYC).", "CCSD(T) in a triple-zeta basis, and MP2 in that and a quadruple-zeta one, in PySCF, 2 runs (4 atoms): 117 to 289 s each on 8 vCPUs (AMD EPYC).", "CCSD(T) in a triple-zeta basis, and MP2 in that and a quadruple-zeta one, in PySCF (7 atoms): 4,705 s on 32 vCPUs (AMD EPYC)."]}